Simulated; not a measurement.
{"material": "Fm-3m Cu(111) on R-3m KLaTe₂(0001)", "family": "metals on semiconductors and insulators", "design": {"substrate": "KLaTe2", "film": "Cu", "fit": 1}, "method": "One abrupt interface between two stoichiometric slabs in vacuum, at 0 K, with the film strained to the substrate. Indices are on the axes of each space group's standard setting. Each crystal was relaxed beforehand in r²SCAN+rVV10 in VASP. The learned potential PET-MAD ranked its faces and endings, and with D3 chose the arrangement, and but for magnetic metals and some other magnets set the film's thinning and inner displacements and each slab's far face, which DFT holds as they are. r²SCAN+rVV10 in our DFT code (PAW, 480 eV, dipole correction) relaxed up to 6 Å on each side of the interface, and the same atoms of each slab alone, for up to three pairs of endings. The values are those of the pair with the highest work of separation less the cost of its two cuts, which is the potential's less what the bare slabs gain in DFT. Band edges are those of the unstrained bulk crystals in HSE06, plus any spin–orbit shift from r²SCAN in VASP, lined up by the atoms' potentials in each slab's middle, and followed to the interface along any field there.", "check_against_measurements": {"summary": "The barriers were compared with published measurements on 249 pairs, whatever face was measured and with a pair's two barriers related by its measured gap, and were 0.45 eV off for electrons and 0.53 for holes (root mean square), with the largest misses on wide gaps. Their differences between two substrates under one metal beat predicting none, though for electrons only narrowly without the gaps of over 5 eV, but those between two metals on one substrate didn't: they were 0.44 eV off against 0.38, though 70% of those measured at 0.2 eV or more had the right sign. The works were compared with those of 62 pairs, mostly from liquid drops on ceramics or glass and then raised by 28% (the median by which the solid metals' calculated surface energies exceed their liquids' measured surface tensions), and were 0.76 J/m² too high on average, most of all on nitrides, SiC and diamond, and their differences were worse than predicting none (1.04 against 0.54 J/m²). The dipole is unchecked. Where two metals' barriers were calculated to differ by 0.65 eV or more, the measured difference was typically a third of that, so a ranking of metals is the calculation's, and may not hold in real contacts. The 25 electron barriers that were calculated at 0.6 eV or less, with 1.5 eV or more for holes, were 0.5 eV too low on average. About a fifth of the library was added after this comparison: most of its magnets, ordered alloys and semimetals, every crystal of over 24 atoms, and those with Pr, Nd or a noble gas. Eleven electron barriers with those metals, seven of them Cr's, were then 0.77 eV off, or 0.43 without Cr on BN, which was 2.2 eV too low. Three more were stopped unfinished.", "properties": {"electron barrier": {"bar": "missed, with an error in a change of substrate of 0.63 eV, against a bar of 0.40 and 1.31 for predicting no change", "least_change_taken_as_resolved": "0.65 eV"}, "hole barrier": {"bar": "missed, with an error in a change of substrate of 0.80 eV, against a bar of 0.40 and 1.71 for predicting no change", "least_change_taken_as_resolved": "0.8 eV"}}, "failed": {"a barrier's change between two metals on one substrate": "an error of 0.44 eV, against a bar of 0.40 and 0.38 for predicting no change", "work of separation": "an error in a change of 1.04 J/m², against a bar of 0.45 and 0.54 for predicting no change"}}, "warnings": ["Nothing tests how far the two crystals would react in time, or whether this interface could be grown. Other faces, endings or oxygen contents can give very different values."], "caution": "Some of these results are doubtful; see the notes after them.", "substrate": {"formula": "KLaTe2", "space_group": "R-3m", "lattice_lengths_A": [4.692, 4.692, 24.261], "face": "(0001)", "cells_in_the_ending": 2, "outer_planes_before_relaxing": "K, Te₂ at 2.3 Å", "on_the_relaxed_bare_face": "each element's outermost atom lies at a depth of 0.0 Å for K, 1.9 Å for Te and 3.7 Å for La", "hse06_gap_eV": 1.96, "r2scan_rvv10_gap_without_spin_orbit_coupling_eV": 1.93, "spin_orbit_coupling_included": true, "bare_ionisation_energy_eV": 2.62, "bare_electron_affinity_eV": 0.66}, "film": {"formula": "Cu", "space_group": "Fm-3m", "lattice_lengths_A": [3.569, 3.569, 3.569], "face": "(111)", "cells_in_the_ending": 1, "outer_planes_before_relaxing": "Cu, Cu at 2.1 Å", "note": "The lattice lengths are the unstrained crystal's, and the bare levels the strained film's.", "bare_work_function_eV": 4.78}, "fit": "13 cells of Cu(111) on 4 of KLaTe₂(0001), with [13-4] along [1-210], in 76.3 Å² and 126 atoms; the film is strained by +3.1% and +3.1% in the plane and −2.0% along its normal", "values": {"electron_barrier_eV": 2.01, "hole_barrier_eV": -0.05, "work_of_separation_J_per_m2": 0.32, "shortest_distance_across_A": 3.1, "interface_dipole_eV": 2.12}, "standard_errors": {"electron_barrier_eV": 0.2, "hole_barrier_eV": 0.2, "interface_dipole_eV": 0.2}, "definitions": {"electron_barrier_eV": "The substrate's conduction edge less the Fermi level.", "hole_barrier_eV": "The Fermi level less the substrate's valence edge.", "work_of_separation_J_per_m2": "The energy to part the interface into two relaxed slabs, with the film still strained.", "shortest_distance_across_A": "The shortest distance between an atom of the substrate and one of the film.", "interface_dipole_eV": "How far joining raises the film's levels against the substrate's, from where a common vacuum level puts them.", "standard_errors": "Rough allowances for tied endings, a field in a slab, charge in r²SCAN's bands or a semimetal's gap on the k-mesh. They aren't statistical, and leave out the method's own error."}, "search": ["the learned potential PET-MAD, with D3's dispersion, relaxed 32 placings, and has a work of separation of 0.45 J/m² for this one", "KLaTe₂(0001) is made neutral by a partly filled outer plane, and ends, before relaxing and in 2 cells of its face, in K, Te₂ at 2.3 Å"], "other_endings": [], "bonding": "shortest distance across 3.10 Å (Cu–K, the film's atom first); contacts within 1.17 times their covalent radii and 0.7 Å of both atoms' shortest: Cu–K 7.9 per nm² at 3.10–3.76 Å", "structure": {"cell_A": [[-9.383, 0.0, 0.0], [4.692, -8.126, 0.0], [0.0, 0.0, 50.4]], "symbols": "K Te Te La La Te Te K K Te Te La La Te Te K K Te Te La La Te Te K K Te Te La La Te Te K K Te Te La La Te Te K K Te Te La La Te Te K Cu Cu Cu Cu Cu Cu Cu Cu Cu Cu Cu Cu Cu Cu Cu Cu Cu Cu Cu Cu Cu Cu Cu Cu Cu Cu Cu Cu Cu Cu Cu Cu Cu Cu Cu Cu Cu Cu Cu Cu Cu Cu Cu Cu Cu Cu Cu Cu Cu Cu Cu Cu Cu Cu Cu Cu Cu Cu Cu Cu Cu Cu Cu Cu Cu Cu Cu Cu Cu Cu Cu Cu Cu Cu Cu Cu Cu Cu", "substrate_atoms": 48, "positions_from_the_learned_potential_A": [[-2.37, -4.08, 6.94], [-4.71, -5.43, 8.86], [0.01, -5.41, 8.82], [0.02, -2.7, 10.61], [-2.37, -6.79, 10.63], [-2.35, -4.06, 12.39], [-4.69, -8.13, 12.39], [-0.0, -5.42, 14.65], [-4.69, -5.42, 14.65], [-2.35, -6.77, 16.91], [-0.0, -2.71, 16.91], [2.35, -4.06, 18.69], [-2.35, -4.06, 18.69], [0.0, -5.42, 20.47], [-4.69, -5.42, 20.47], [-0.0, -2.71, 22.74], [-2.35, -6.77, 22.74], [-2.35, -4.06, 25.0], [2.35, -4.06, 25.0], [-4.71, -5.43, 26.82], [0.02, -5.41, 26.78], [0.0, -2.7, 28.48], [-2.36, -6.77, 28.52], [-2.31, -4.03, 30.55], [-4.72, -0.02, 6.94], [-7.05, -1.37, 8.86], [-2.33, -1.35, 8.82], [2.36, -6.77, 10.61], [-4.71, -2.72, 10.63], [0.0, -8.13, 12.39], [-7.04, -4.06, 12.39], [-2.35, -1.35, 14.65], [-7.04, -1.35, 14.65], [-4.69, -2.71, 16.91], [2.35, -6.77, 16.91], [4.69, -8.13, 18.69], [-0.0, -8.13, 18.69], [-2.35, -1.35, 20.47], [-7.04, -1.35, 20.47], [2.35, -6.77, 22.74], [-4.69, -2.71, 22.74], [-4.69, -0.0, 25.0], [-0.0, -0.0, 25.0], [-7.05, -1.37, 26.82], [-2.33, -1.35, 26.78], [2.35, -6.77, 28.49], [-4.7, -2.71, 28.51], [0.01, -8.11, 30.55], [-1.45, -4.5, 43.46], [-1.81, -3.04, 41.48], [-2.89, -4.08, 39.49], [-1.44, -4.5, 37.49], [-1.8, -3.04, 35.51], [-2.9, -4.09, 33.58], [0.35, -6.37, 43.46], [-0.01, -4.92, 41.48], [-1.09, -5.96, 39.49], [0.36, -6.38, 37.49], [0.0, -4.92, 35.5], [-1.08, -5.96, 33.51], [1.07, -3.87, 43.46], [0.71, -2.42, 41.48], [-0.37, -3.46, 39.49], [1.08, -3.87, 37.49], [0.72, -2.41, 35.49], [-0.37, -3.46, 33.51], [-2.53, -0.12, 43.46], [1.8, -6.79, 41.48], [0.72, -7.83, 39.49], [-2.53, -0.12, 37.49], [1.82, -6.78, 35.51], [0.73, -7.83, 33.58], [2.88, -5.75, 43.46], [-6.87, -4.29, 41.48], [1.44, -5.33, 39.49], [2.89, -5.74, 37.49], [-6.86, -4.29, 35.48], [1.44, -5.34, 33.5], [-5.78, -3.25, 43.46], [-6.14, -1.79, 41.48], [-7.22, -2.83, 39.49], [-5.78, -3.25, 37.49], [-6.14, -1.8, 35.49], [-7.22, -2.84, 33.5], [-0.73, -2.0, 43.46], [-1.09, -0.54, 41.48], [-2.17, -1.58, 39.49], [-0.72, -1.99, 37.49], [-1.09, -0.54, 35.48], [-2.18, -1.59, 33.5], [-4.7, -7.62, 43.46], [-5.06, -6.17, 41.48], [3.24, -7.21, 39.49], [-4.7, -7.62, 37.49], [-5.05, -6.17, 35.48], [3.25, -7.21, 33.5], [-3.98, -5.12, 43.46], [-4.34, -3.67, 41.48], [-5.42, -4.71, 39.49], [-3.97, -5.13, 37.5], [-4.35, -3.67, 35.51], [-5.41, -4.71, 33.5], [-3.26, -2.62, 43.46], [-3.62, -1.17, 41.48], [-4.7, -2.21, 39.49], [-3.25, -2.63, 37.5], [-3.61, -1.18, 35.51], [-4.68, -2.21, 33.51], [-7.59, -1.37, 43.46], [-3.26, -8.04, 41.48], [0.36, -0.95, 39.49], [-7.58, -1.37, 37.49], [-3.26, -8.05, 35.49], [0.36, -0.96, 33.5], [-2.17, -7.0, 43.46], [-2.54, -5.54, 41.48], [-3.61, -6.58, 39.49], [-2.18, -7.0, 37.5], [-2.53, -5.56, 35.51], [-3.6, -6.59, 33.49], [-5.06, -0.75, 43.46], [-0.73, -7.42, 41.48], [-6.5, -0.33, 39.49], [-5.06, -0.75, 37.5], [-0.73, -7.42, 35.52], [-6.49, -0.34, 33.52]], "relaxed_positions_A": [[-2.37, -4.08, 6.94], [-4.71, -5.43, 8.86], [0.01, -5.41, 8.82], [0.02, -2.7, 10.61], [-2.37, -6.79, 10.63], [-2.35, -4.06, 12.39], [-4.69, -8.13, 12.39], [0.0, -5.42, 14.65], [-4.69, -5.42, 14.65], [-2.35, -6.77, 16.91], [0.0, -2.71, 16.91], [2.35, -4.06, 18.69], [-2.35, -4.06, 18.69], [0.0, -5.42, 20.47], [-4.69, -5.42, 20.47], [0.0, -2.71, 22.74], [-2.35, -6.77, 22.74], [-2.35, -4.06, 25.0], [2.35, -4.06, 25.0], [-4.71, -5.43, 26.8], [0.01, -5.41, 26.8], [0.02, -2.7, 28.55], [-2.38, -6.78, 28.55], [-2.35, -4.06, 30.52], [-4.72, -0.02, 6.94], [-7.05, -1.37, 8.86], [-2.33, -1.35, 8.82], [2.36, -6.77, 10.61], [-4.71, -2.72, 10.63], [0.0, -8.13, 12.39], [-7.04, -4.06, 12.39], [-2.35, -1.35, 14.65], [-7.04, -1.35, 14.65], [-4.69, -2.71, 16.91], [2.35, -6.77, 16.91], [4.69, -8.13, 18.69], [0.0, -8.13, 18.69], [-2.35, -1.35, 20.47], [-7.04, -1.35, 20.47], [2.35, -6.77, 22.74], [-4.69, -2.71, 22.74], [-4.69, 0.0, 25.0], [0.0, 0.0, 25.0], [-7.06, -1.36, 26.79], [-2.33, -1.34, 26.8], [2.36, -6.76, 28.56], [-4.72, -2.72, 28.55], [-0.01, -8.12, 30.52], [-1.42, -4.49, 43.46], [-1.78, -3.04, 41.48], [-2.86, -4.07, 39.49], [-1.43, -4.51, 37.49], [-1.8, -3.05, 35.5], [-2.9, -4.08, 33.57], [0.39, -6.37, 43.46], [0.02, -4.91, 41.48], [-1.06, -5.95, 39.49], [0.37, -6.38, 37.48], [-0.0, -4.93, 35.48], [-1.09, -5.96, 33.51], [1.11, -3.87, 43.46], [0.75, -2.41, 41.48], [-0.33, -3.45, 39.49], [1.09, -3.88, 37.48], [0.72, -2.42, 35.47], [-0.37, -3.46, 33.5], [-2.5, -0.12, 43.46], [1.83, -6.79, 41.48], [0.75, -7.82, 39.49], [-2.51, -0.13, 37.48], [1.81, -6.79, 35.49], [0.72, -7.83, 33.56], [2.91, -5.74, 43.46], [-6.83, -4.29, 41.48], [1.47, -5.32, 39.49], [2.9, -5.75, 37.48], [-6.87, -4.3, 35.46], [1.43, -5.34, 33.48], [-5.75, -3.24, 43.46], [-6.11, -1.79, 41.48], [-7.19, -2.82, 39.49], [-5.77, -3.26, 37.48], [-6.14, -1.8, 35.48], [-7.22, -2.82, 33.48], [-0.7, -1.99, 43.46], [-1.06, -0.54, 41.48], [-2.14, -1.57, 39.49], [-0.71, -2.0, 37.48], [-1.09, -0.54, 35.47], [-2.18, -1.59, 33.5], [-4.67, -7.62, 43.46], [-5.03, -6.16, 41.48], [3.28, -7.2, 39.49], [-4.68, -7.63, 37.48], [-5.06, -6.17, 35.47], [3.23, -7.2, 33.48], [-3.95, -5.12, 43.46], [-4.31, -3.66, 41.48], [-5.39, -4.7, 39.49], [-3.96, -5.14, 37.48], [-4.35, -3.68, 35.5], [-5.41, -4.7, 33.48], [-3.22, -2.62, 43.46], [-3.59, -1.16, 41.48], [-4.66, -2.2, 39.49], [-3.24, -2.64, 37.49], [-3.61, -1.19, 35.5], [-4.69, -2.21, 33.5], [-7.55, -1.37, 43.46], [-3.22, -8.04, 41.48], [0.39, -0.95, 39.49], [-7.57, -1.38, 37.48], [-3.26, -8.05, 35.48], [0.35, -0.95, 33.49], [-2.14, -6.99, 43.46], [-2.5, -5.54, 41.48], [-3.58, -6.57, 39.49], [-2.16, -7.02, 37.49], [-2.53, -5.56, 35.5], [-3.6, -6.57, 33.49], [-5.03, -0.74, 43.46], [-0.7, -7.41, 41.48], [-6.47, -0.32, 39.49], [-5.04, -0.76, 37.49], [-0.73, -7.43, 35.51], [-6.5, -0.33, 33.51]], "largest_force_eV_per_A": 0.064}, "notes_on_the_results": {"known_limit": "Against measurements of liquid metals on crystals with a gap, this method's works of separation did worse than predicting no change. They are those of ideal, clean faces, and can be many times the measured ones, above all on diamond, SiC and nitrides. Our DFT code often warns that a k-mesh, which is shifted off Γ, lacks the crystal's symmetry. For 107 bulk crystals with that warning, the HSE06 gaps were within 0.1 eV of VASP's. Its effect on the slabs is untested. ", "warnings": ["KLaTe₂'s bare levels, and so the dipole, are those of its partly filled plane, and may be far from a real surface's. So may the line-up, where the crystals hardly bond.", "The Fermi level has reached r²SCAN's own valence band, whose carriers hold it back, so the barriers are less sure. The edges are read just behind the relaxed atoms.", "A negative barrier's size isn't reliable, since the edges were corrected after the charge had settled, and the k-mesh misses the band's extremum. It means that there is little or no barrier, and that the other is about the gap."]}, "run_times": ["structure search with the learned potential PET-MAD and D3 (126 atoms): 147 s on 16 vCPUs (AMD EPYC).", "r²SCAN+rVV10 potentials and edges of a bulk crystal in our DFT code (4 atoms): 5 s on 16 vCPUs (AMD EPYC).", "HSE06 band edges of a bulk crystal in our DFT code (4 atoms): 9 s on 16 vCPUs (AMD EPYC).", "r²SCAN+rVV10 relaxation of a slab in our DFT code, 3 runs (48 to 126 atoms): 37 to 687 s each on 16 vCPUs (AMD EPYC, Intel Xeon).", "r²SCAN+rVV10 single point of a slab in our DFT code (126 atoms): 441 s on 60 vCPUs (Intel Xeon).", "r²SCAN+rVV10 single point of a slab in our DFT code, 2 runs (48 to 78 atoms): 44 to 97 s each on 16 vCPUs (Intel Xeon).", "r²SCAN+rVV10 single point of a slab in our DFT code, with no result as it stopped with an error, 2 runs: 1,081 to 2,591 s each on 16 vCPUs (Intel Xeon)."]}